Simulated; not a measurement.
{"material": "Cmcm Ca₃VN₃(001) on F-43m AlP(110)", "family": "junctions of semiconductors and insulators", "design": {"substrate": "AlP", "film": "Ca3VN3", "fit": 1}, "method": "One abrupt interface between two stoichiometric slabs in vacuum, at 0 K, with the film strained to the substrate. Indices are on the axes of each space group's standard setting. Each crystal was relaxed beforehand in r²SCAN+rVV10 in VASP. The learned potential PET-MAD ranked its faces and endings, and with D3 chose the arrangement, and but for magnetic metals and some other magnets set the film's thinning and inner displacements and each slab's far face, which DFT holds as they are. r²SCAN+rVV10 in our DFT code (PAW, 480 eV, dipole correction) relaxed up to 6 Å on each side of the interface, and the same atoms of each slab alone, for up to three pairs of endings. The values are those of the pair with the highest work of separation less the cost of its two cuts, which is the potential's less what the bare slabs gain in DFT. Band edges are those of the unstrained bulk crystals in HSE06, plus any spin–orbit shift from r²SCAN in VASP, lined up by the atoms' potentials in each slab's middle, and followed to the interface along any field there.", "check_against_measurements": {"summary": "The valence offsets were compared with published measurements on 103 pairs, whatever face was measured, and the conduction offsets on 40, many of them derived from measured gaps. They were 0.91 and 0.93 eV off (root mean square). Half of the valence offsets were within 0.38 eV, but 19 missed by over 1 eV, and the worst by 3.9 eV. Sorted afterwards, those with a face that is said to be made neutral by a partly filled plane, or with a warning of a field, did no better than predicting no change, and those with a gap of over 6 eV were about 1.2 eV off. The work and the dipole are unchecked. About a fifth of the library was added after this comparison: most of its magnets, ordered alloys and semimetals, every crystal of over 24 atoms, and those with Pr, Nd or a noble gas.", "properties": {"valence offset": {"bar": "missed, with a mean error in a change of 0.92 eV, against a bar of 0.35 and 1.76 for predicting no change", "least_change_taken_as_resolved": "0.95 eV"}, "conduction offset": {"bar": "missed, with a mean error in a change of 0.70 eV, against a bar of 0.35 and 1.42 for predicting no change", "least_change_taken_as_resolved": "0.95 eV"}}}, "known_limit": "Our DFT code often warns that a k-mesh, which is shifted off Γ, lacks the crystal's symmetry. For 107 bulk crystals with that warning, the HSE06 gaps were within 0.1 eV of VASP's. Its effect on the slabs is untested.", "warnings": ["Nothing tests how far the two crystals would react in time, or whether this interface could be grown. Other faces, endings or oxygen contents can give very different values."], "caution": "Some of these results are doubtful; see the notes after them.", "substrate": {"formula": "AlP", "space_group": "F-43m", "lattice_lengths_A": [5.464, 5.464, 5.464], "face": "(110)", "cells_in_the_ending": 1, "outer_planes_before_relaxing": "AlP, AlP at 1.9 Å", "on_the_relaxed_bare_face": "each element's outermost atom lies at a depth of 0.0 Å for P and 0.6 Å for Al", "hse06_gap_eV": 2.27, "r2scan_rvv10_gap_without_spin_orbit_coupling_eV": 1.86, "spin_orbit_coupling_included": false, "bare_ionisation_energy_eV": 6.29, "bare_electron_affinity_eV": 4.03}, "film": {"formula": "Ca3VN3", "space_group": "Cmcm", "lattice_lengths_A": [8.495, 10.317, 5.046], "face": "(001)", "cells_in_the_ending": 1, "outer_planes_before_relaxing": "Ca₃VN₃, Ca₃VN₃ at 2.5 Å", "on_the_relaxed_bare_face": "each element's outermost atom lies at a depth of 0.0 Å for V, 0.0 Å for Ca and 0.1 Å for N", "note": "The lattice lengths are the unstrained crystal's, and the bare levels the strained film's.", "hse06_gap_eV": 1.91, "r2scan_rvv10_gap_without_spin_orbit_coupling_eV": 1.05, "spin_orbit_coupling_included": false, "bare_ionisation_energy_eV": 4.0, "bare_electron_affinity_eV": 2.09}, "fit": "2 cells of Ca₃VN₃(001) on 4 of AlP(110), with [110] along [1-1-2], in 84.4 Å² and 206 atoms; the film is strained by +0.5% and −4.2% in the plane and +1.1% along its normal", "values": {"valence_offset_eV": 0.55, "conduction_offset_eV": 0.19, "work_of_separation_J_per_m2": 1.55, "shortest_distance_across_A": 1.89, "interface_dipole_eV": -1.74, "alignment": "staggered (type II), with the lower conduction edge in AlP and the higher valence edge in Ca₃VN₃"}, "standard_errors": {}, "definitions": {"valence_offset_eV": "The film's valence edge less the substrate's.", "conduction_offset_eV": "The film's conduction edge less the substrate's.", "work_of_separation_J_per_m2": "The energy to part the interface into two relaxed slabs, with the film still strained.", "shortest_distance_across_A": "The shortest distance between an atom of the substrate and one of the film.", "interface_dipole_eV": "How far joining raises the film's levels against the substrate's, from where a common vacuum level puts them."}, "search": ["the learned potential PET-MAD, with D3's dispersion, relaxed 32 placings, and has a work of separation of 1.54 J/m² for this one", "AlP ends, before relaxing and in one cell of its face, in AlP, AlP at 1.9 Å", "Ca₃VN₃ ends, before relaxing and in one cell of its face, in Ca₃VN₃, Ca₃VN₃ at 2.5 Å"], "other_endings": [], "bonding": "shortest distance across 1.89 Å (N–Al, the film's atom first); contacts within 1.17 times their covalent radii and 0.7 Å of both atoms' shortest: N–Al 3.6 per nm² at 1.89–1.96 Å, V–P 1.2 per nm² at 2.32 Å, Ca–P 8.3 per nm² at 2.82–3.10 Å, Ca–Al 3.6 per nm² at 3.04–3.44 Å", "structure": {"cell_A": [[3.863, 5.464, 0.0], [-11.59, 5.464, 0.0], [0.0, 0.0, 53.76]], "symbols": "Al P Al P Al P Al P Al P Al P Al P Al P Al P Al P Al P Al P Al P Al P Al P Al P Al P Al P Al P Al P Al P Al P Al P Al P Al P Al P Al P Al P Al P Al P Al P Al P Al P Al P Al P Al P Al P Al P Al P Al P Ca Ca Ca V N N N Ca Ca Ca V N N N Ca Ca Ca V N N N Ca Ca Ca V N N N Ca Ca Ca V N N N Ca Ca Ca V N N N Ca Ca Ca V N N N Ca Ca Ca V N N N Ca Ca Ca V N N N Ca Ca Ca V N N N Ca Ca Ca V N N N Ca Ca Ca V N N N Ca Ca Ca V N N N Ca Ca Ca V N N N Ca Ca Ca V N N N Ca Ca Ca V N N N Ca Ca Ca V N N N Ca Ca Ca V N N N", "substrate_atoms": 80, "positions_from_the_learned_potential_A": [[-5.8, 7.79, 7.38], [-7.73, 6.69, 6.77], [-7.73, 5.47, 8.79], [-5.8, 9.56, 8.89], [-5.79, 8.18, 10.82], [-7.73, 6.81, 10.79], [-7.73, 5.46, 12.73], [-5.8, 9.56, 12.73], [-5.8, 8.2, 14.66], [-7.73, 6.83, 14.66], [-7.73, 5.46, 16.6], [-5.8, 9.56, 16.6], [-5.8, 8.2, 18.53], [-7.73, 6.83, 18.53], [-7.71, 5.44, 20.41], [-5.79, 9.58, 20.42], [-5.77, 8.22, 22.32], [-7.7, 6.86, 22.29], [-7.7, 5.51, 24.2], [-5.8, 9.55, 24.21], [-1.94, 7.79, 7.38], [-3.87, 6.69, 6.77], [-3.86, 5.47, 8.79], [-5.8, 4.1, 8.89], [-1.93, 8.18, 10.82], [-3.86, 6.81, 10.79], [-3.86, 5.46, 12.73], [-5.8, 4.1, 12.73], [-1.93, 8.2, 14.66], [-3.86, 6.83, 14.66], [-3.86, 5.46, 16.6], [-5.8, 4.1, 16.6], [-1.93, 8.2, 18.53], [-3.86, 6.83, 18.53], [-3.87, 5.49, 20.5], [-5.78, 4.08, 20.44], [-1.94, 8.18, 22.35], [-3.86, 6.82, 22.48], [-3.97, 5.48, 24.5], [-5.8, 4.06, 24.2], [-9.66, 7.79, 7.38], [-0.0, 1.22, 6.77], [-0.0, 0.0, 8.79], [1.93, 4.1, 8.89], [-9.66, 8.18, 10.82], [0.0, 1.34, 10.79], [0.0, 0.0, 12.73], [1.93, 4.1, 12.73], [1.93, 2.73, 14.66], [-0.0, 1.37, 14.66], [0.0, 0.0, 16.6], [1.93, 4.1, 16.6], [1.93, 2.73, 18.53], [-0.0, 1.37, 18.53], [3.85, 5.46, 20.45], [1.91, 4.1, 20.47], [-9.67, 8.09, 22.3], [-0.07, 1.37, 22.41], [-7.73, 10.8, 24.24], [1.93, 3.76, 24.38], [-1.94, 2.33, 7.38], [-0.0, 6.69, 6.77], [-0.0, 5.47, 8.79], [-1.93, 4.1, 8.89], [-1.93, 2.72, 10.82], [0.0, 6.81, 10.79], [-0.0, 5.46, 12.73], [-1.93, 4.1, 12.73], [-1.93, 2.73, 14.66], [-0.0, 6.83, 14.66], [-0.0, 5.46, 16.6], [-1.93, 4.1, 16.6], [-1.93, 2.73, 18.53], [-0.0, 6.83, 18.53], [-0.0, 5.48, 20.45], [-1.93, 4.12, 20.47], [-1.94, 2.81, 22.42], [0.04, 6.85, 22.4], [0.1, 5.41, 24.24], [-1.88, 4.09, 24.43], [-3.79, 2.95, 46.99], [-1.48, 5.53, 46.89], [-0.65, 1.9, 46.89], [1.9, 4.6, 46.96], [-7.96, 10.51, 46.84], [0.84, 6.06, 46.9], [1.58, 2.82, 46.91], [-7.81, 10.58, 44.43], [1.55, 2.65, 44.46], [0.74, 6.15, 44.45], [-1.86, 3.5, 44.49], [-3.6, 3.05, 44.48], [-0.79, 2.07, 44.45], [-1.53, 5.27, 44.44], [-3.73, 2.98, 41.95], [-1.49, 5.46, 41.95], [-0.65, 1.96, 41.95], [1.92, 4.61, 41.95], [-7.93, 10.52, 41.95], [0.85, 6.05, 41.95], [1.6, 2.83, 41.95], [-7.79, 10.59, 39.4], [1.55, 2.65, 39.4], [0.71, 6.16, 39.4], [-1.86, 3.51, 39.4], [-3.6, 3.06, 39.39], [-0.79, 2.07, 39.4], [-1.53, 5.29, 39.4], [-3.73, 2.98, 36.84], [-1.49, 5.46, 36.84], [-0.65, 1.96, 36.84], [1.92, 4.61, 36.84], [-7.93, 10.52, 36.85], [0.85, 6.05, 36.84], [1.6, 2.83, 36.84], [-7.79, 10.59, 34.29], [1.55, 2.65, 34.29], [0.71, 6.16, 34.29], [-1.86, 3.51, 34.29], [-3.6, 3.06, 34.29], [-0.79, 2.07, 34.3], [-1.53, 5.29, 34.29], [-3.73, 2.98, 31.74], [-1.49, 5.46, 31.74], [-0.65, 1.96, 31.74], [1.92, 4.61, 31.74], [-7.93, 10.52, 31.74], [0.85, 6.05, 31.74], [1.6, 2.83, 31.74], [-7.88, 10.59, 29.11], [1.59, 2.63, 29.37], [0.74, 6.08, 29.21], [-1.84, 3.44, 29.15], [-3.57, 3.01, 29.24], [-0.73, 2.05, 29.06], [-1.52, 5.23, 29.23], [-3.9, 2.92, 26.25], [-1.66, 5.54, 26.86], [-0.17, 2.64, 26.52], [1.97, 5.14, 26.24], [-0.19, 0.39, 26.08], [0.49, 6.14, 25.96], [1.79, 4.29, 27.72], [-9.59, 5.68, 46.99], [-7.28, 8.26, 46.89], [-6.45, 4.64, 46.89], [-3.9, 7.33, 46.96], [-2.16, 7.78, 46.84], [-4.96, 8.79, 46.9], [-4.21, 5.55, 46.91], [-2.01, 7.85, 44.43], [-4.24, 5.38, 44.46], [-5.05, 8.88, 44.45], [-7.66, 6.23, 44.49], [-9.39, 5.78, 44.48], [-6.59, 4.8, 44.45], [-7.33, 8.0, 44.44], [-9.53, 5.72, 41.95], [-7.29, 8.19, 41.95], [-6.44, 4.69, 41.95], [-3.88, 7.34, 41.95], [-2.14, 7.79, 41.95], [-4.95, 8.78, 41.95], [-4.2, 5.56, 41.95], [-2.0, 7.86, 39.4], [-4.24, 5.38, 39.4], [-5.08, 8.89, 39.4], [-7.65, 6.24, 39.4], [-9.39, 5.79, 39.39], [-6.59, 4.8, 39.4], [-7.33, 8.02, 39.4], [-9.53, 5.72, 36.84], [-7.29, 8.19, 36.84], [-6.44, 4.69, 36.84], [-3.88, 7.34, 36.84], [-2.14, 7.79, 36.85], [-4.95, 8.78, 36.84], [-4.2, 5.56, 36.84], [-2.0, 7.86, 34.29], [-4.24, 5.38, 34.29], [-5.08, 8.89, 34.29], [-7.65, 6.24, 34.29], [-9.39, 5.79, 34.29], [-6.59, 4.8, 34.3], [-7.33, 8.02, 34.29], [-9.53, 5.72, 31.74], [-7.29, 8.19, 31.74], [-6.44, 4.69, 31.74], [-3.88, 7.34, 31.74], [-2.14, 7.79, 31.74], [-4.95, 8.78, 31.74], [-4.2, 5.56, 31.74], [-1.98, 7.9, 29.3], [-4.18, 5.36, 29.26], [-5.13, 8.87, 29.31], [-7.68, 6.26, 29.19], [-9.42, 5.78, 29.14], [-6.53, 4.89, 29.27], [-7.4, 8.03, 29.2], [-9.5, 5.45, 26.67], [-7.16, 8.14, 26.45], [-6.39, 4.67, 26.86], [-3.87, 7.4, 26.76], [-2.19, 7.79, 27.03], [-4.97, 8.73, 27.03], [-4.14, 5.62, 26.46]], "relaxed_positions_A": [[-5.8, 7.79, 7.38], [-7.73, 6.69, 6.77], [-7.73, 5.47, 8.79], [-5.8, 9.56, 8.89], [-5.79, 8.18, 10.82], [-7.73, 6.81, 10.79], [-7.73, 5.46, 12.73], [-5.8, 9.56, 12.73], [-5.8, 8.2, 14.66], [-7.73, 6.83, 14.66], [-7.73, 5.46, 16.6], [-5.8, 9.56, 16.6], [-5.8, 8.2, 18.53], [-7.73, 6.83, 18.53], [-7.71, 5.43, 20.42], [-5.8, 9.57, 20.43], [-5.77, 8.21, 22.35], [-7.7, 6.83, 22.3], [-7.69, 5.54, 24.26], [-5.81, 9.56, 24.22], [-1.94, 7.79, 7.38], [-3.87, 6.69, 6.77], [-3.86, 5.47, 8.79], [-5.8, 4.1, 8.89], [-1.93, 8.18, 10.82], [-3.86, 6.81, 10.79], [-3.86, 5.46, 12.73], [-5.8, 4.1, 12.73], [-1.93, 8.2, 14.66], [-3.86, 6.83, 14.66], [-3.86, 5.46, 16.6], [-5.8, 4.1, 16.6], [-1.93, 8.2, 18.53], [-3.86, 6.83, 18.53], [-3.87, 5.5, 20.52], [-5.77, 4.09, 20.44], [-1.94, 8.21, 22.38], [-3.85, 6.83, 22.5], [-3.96, 5.55, 24.57], [-5.77, 4.12, 24.21], [-9.66, 7.79, 7.38], [-0.0, 1.22, 6.77], [-0.0, 0.0, 8.79], [1.93, 4.1, 8.89], [-9.66, 8.18, 10.82], [0.0, 1.34, 10.79], [0.0, 0.0, 12.73], [1.93, 4.1, 12.73], [1.93, 2.73, 14.66], [0.0, 1.37, 14.66], [0.0, 0.0, 16.6], [1.93, 4.1, 16.6], [1.93, 2.73, 18.53], [0.0, 1.37, 18.53], [3.85, 5.46, 20.47], [1.91, 4.09, 20.48], [-9.67, 8.05, 22.31], [-0.09, 1.36, 22.44], [-7.73, 10.8, 24.29], [1.94, 3.76, 24.42], [-1.94, 2.33, 7.38], [-0.0, 6.69, 6.77], [-0.0, 5.47, 8.79], [-1.93, 4.1, 8.89], [-1.93, 2.72, 10.82], [0.0, 6.81, 10.79], [0.0, 5.46, 12.73], [-1.93, 4.1, 12.73], [-1.93, 2.73, 14.66], [0.0, 6.83, 14.66], [0.0, 5.46, 16.6], [-1.93, 4.1, 16.6], [-1.93, 2.73, 18.53], [0.0, 6.83, 18.53], [-0.0, 5.48, 20.47], [-1.94, 4.12, 20.48], [-1.94, 2.82, 22.45], [0.04, 6.86, 22.42], [0.12, 5.42, 24.27], [-1.87, 4.11, 24.46], [-3.81, 2.95, 47.13], [-1.5, 5.53, 47.03], [-0.67, 1.91, 47.03], [1.88, 4.61, 47.1], [-7.97, 10.52, 46.98], [0.82, 6.06, 47.04], [1.57, 2.82, 47.05], [-7.82, 10.58, 44.57], [1.54, 2.65, 44.6], [0.73, 6.16, 44.59], [-1.88, 3.51, 44.63], [-3.61, 3.06, 44.62], [-0.81, 2.07, 44.59], [-1.55, 5.28, 44.59], [-3.75, 2.99, 42.09], [-1.51, 5.47, 42.09], [-0.66, 1.96, 42.09], [1.9, 4.62, 42.09], [-7.95, 10.52, 42.09], [0.83, 6.06, 42.09], [1.58, 2.83, 42.09], [-7.81, 10.6, 39.54], [1.54, 2.66, 39.54], [0.7, 6.16, 39.54], [-1.87, 3.51, 39.54], [-3.61, 3.07, 39.53], [-0.81, 2.07, 39.54], [-1.55, 5.29, 39.54], [-3.75, 2.99, 36.98], [-1.51, 5.47, 36.99], [-0.66, 1.96, 36.98], [1.9, 4.62, 36.98], [-7.95, 10.52, 36.99], [0.83, 6.06, 36.98], [1.58, 2.83, 36.98], [-7.81, 10.6, 34.43], [1.54, 2.66, 34.43], [0.7, 6.16, 34.43], [-1.87, 3.51, 34.43], [-3.61, 3.07, 34.43], [-0.81, 2.07, 34.44], [-1.55, 5.29, 34.44], [-3.75, 2.99, 31.88], [-1.51, 5.47, 31.88], [-0.66, 1.96, 31.88], [1.9, 4.62, 31.88], [-7.95, 10.52, 31.88], [0.83, 6.06, 31.88], [1.58, 2.83, 31.88], [-7.87, 10.59, 29.14], [1.59, 2.65, 29.46], [0.74, 6.09, 29.3], [-1.84, 3.45, 29.24], [-3.54, 3.01, 29.44], [-0.72, 2.05, 29.09], [-1.51, 5.23, 29.32], [-3.94, 2.93, 26.2], [-1.64, 5.55, 26.92], [-0.21, 2.61, 26.62], [1.96, 5.12, 26.29], [-0.2, 0.37, 26.15], [0.52, 6.15, 25.97], [1.75, 4.31, 27.79], [-9.6, 5.69, 47.13], [-7.3, 8.26, 47.03], [-6.46, 4.64, 47.03], [-3.91, 7.34, 47.1], [-2.18, 7.78, 46.98], [-4.97, 8.8, 47.04], [-4.23, 5.56, 47.05], [-2.03, 7.85, 44.57], [-4.26, 5.38, 44.6], [-5.07, 8.89, 44.59], [-7.67, 6.24, 44.63], [-9.41, 5.79, 44.62], [-6.6, 4.8, 44.59], [-7.34, 8.01, 44.59], [-9.55, 5.72, 42.09], [-7.3, 8.2, 42.09], [-6.46, 4.69, 42.09], [-3.89, 7.35, 42.09], [-2.15, 7.79, 42.09], [-4.96, 8.79, 42.09], [-4.22, 5.57, 42.09], [-2.02, 7.87, 39.54], [-4.26, 5.39, 39.54], [-5.1, 8.9, 39.54], [-7.67, 6.24, 39.54], [-9.41, 5.8, 39.53], [-6.6, 4.8, 39.54], [-7.34, 8.02, 39.54], [-9.55, 5.72, 36.98], [-7.3, 8.2, 36.99], [-6.46, 4.69, 36.98], [-3.89, 7.35, 36.98], [-2.15, 7.79, 36.99], [-4.96, 8.79, 36.98], [-4.22, 5.57, 36.98], [-2.02, 7.87, 34.43], [-4.26, 5.39, 34.43], [-5.1, 8.9, 34.43], [-7.67, 6.24, 34.43], [-9.41, 5.8, 34.43], [-6.6, 4.8, 34.44], [-7.34, 8.02, 34.44], [-9.55, 5.72, 31.88], [-7.3, 8.2, 31.88], [-6.46, 4.69, 31.88], [-3.89, 7.35, 31.88], [-2.15, 7.79, 31.88], [-4.96, 8.79, 31.88], [-4.22, 5.57, 31.88], [-1.97, 7.9, 29.4], [-4.19, 5.36, 29.37], [-5.12, 8.86, 29.4], [-7.69, 6.27, 29.29], [-9.42, 5.79, 29.23], [-6.54, 4.88, 29.38], [-7.42, 8.05, 29.31], [-9.47, 5.44, 26.72], [-7.13, 8.12, 26.47], [-6.39, 4.67, 26.91], [-3.86, 7.38, 26.88], [-2.16, 7.79, 27.11], [-4.98, 8.72, 27.1], [-4.12, 5.6, 26.52]], "largest_force_eV_per_A": 0.011}, "notes_on_the_results": {"warnings": ["Alone, the slab of Ca₃VN₃ has states deep in its gap, as a face that isn't fully reconstructed does. Its bare levels, the dipole and the work may therefore be far from a real surface's, and so may the line-up where the crystals hardly bond.", "The joined cell has rearranged, moving an atom of N in Ca₃VN₃ by 1.8 Å, and another search could end elsewhere.", "The crystals have begun to react or mix, and the values include that. These atoms have lost at least half of their shortest bonds to their own crystal, and are bonded to the other: 1 Ca of Ca₃VN₃ (from N to P)."]}, "run_times": ["structure search with the learned potential PET-MAD and D3 (206 atoms): 294 s on 16 vCPUs (Intel Xeon).", "r²SCAN+rVV10 potentials and edges of a bulk crystal in our DFT code, 2 runs (2 to 14 atoms): 5 to 12 s each on 16 vCPUs (AMD EPYC).", "HSE06 band edges of a bulk crystal in our DFT code, 2 runs (2 to 14 atoms): 4 to 10 s each on 16 vCPUs (AMD EPYC).", "r²SCAN+rVV10 relaxation of a slab in our DFT code, 2 runs (80 to 206 atoms): 40 to 1,891 s each on 16 vCPUs (AMD EPYC).", "r²SCAN+rVV10 single point of a slab in our DFT code, 2 runs (80 to 206 atoms): 27 to 501 s each on 16 vCPUs (AMD EPYC).", "r²SCAN+rVV10 relaxation of a slab in our DFT code (126 atoms): 1,407 s on 16 vCPUs (AMD EPYC).", "r²SCAN+rVV10 single point of a slab in our DFT code (126 atoms): 452 s on 16 vCPUs (AMD EPYC)."]}